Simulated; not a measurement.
{"formula": "MgB12H12", "space_group": "Cc", "property": "orbital make-up of the electronic states", "method": {"name": "r²SCAN+rVV10, with Löwdin's projections of the states", "program": "our DFT code", "known_error": "In our tests on 61 crystals, our DFT code and VASP agreed within 0.05 eV on a centre and 1 point on a share nine times in ten, but another choice of orbitals often changes a share by 10 to 60% of itself, and typically moves a centre by 0.1 eV, or by 0.3 for an early metal's d and 0.7 for a metal's p."}, "notes": ["Our DFT code projects the states on free atoms' orbitals, made orthogonal by Löwdin's method, and our own script averages over energy, so counts and shares are approximate.", "A shell's centre is the mean energy of the middle 80% of its filled states, over all its element's atoms, and its marks are the means around their 10% and 90% points. Its count includes its share of the bonds, so a formally empty shell has one too.", "Energies are from the valence-band top, and states are counted down to −12 eV, or −17 for B 2p. A shell may have gaps between its marks, so its centre is a mean and needn't be a level. Weight in a distant band can pull a mark far out, and the centre too.", "The shares of the highest filled and the lowest empty state are means over any states that are degenerate with them. Those within 0.3 eV can differ, since a flatter band nearby can outweigh that state.", "The remaining notes are on the crystal's structure and ground state.", "The gap in r²SCAN+rVV10 is typically 20 to 30% too narrow, by our tests."], "caution": "Some of these results are doubtful; see the notes after them.", "values": {"filled_shells": {"B 2p": {"electrons_per_atom": 2.5, "centre_eV": -2.7, "lower_mark_eV": -8.3, "upper_mark_eV": -0.3}, "H 1s": {"electrons_per_atom": 1.0, "centre_eV": -2.87, "lower_mark_eV": -6.3, "upper_mark_eV": -0.4}}, "shares_within_0.3_eV_of_the_valence_band_top_percent": {"B 2p": 72, "H 1s": 26, "the rest": 2}, "shares_within_0.3_eV_of_the_conduction_band_bottom_percent": {"B 2p": 30, "H 1s": 5, "the rest": 65}, "shares_of_the_highest_filled_state_percent": {"B 2p": 66, "H 1s": 33, "the rest": 1}, "shares_of_the_lowest_empty_state_percent": {"B 2p": 33, "H 1s": 4, "the rest": 62}}, "structure": {"cell": {"a": 6.517, "b": 11.862, "c": 10.852, "beta": 92.34}, "sites": [["Mg", "4a", 0.0111, 0.177, -0.0104], ["B", "4a", 0.0334, 0.1592, 0.6589], ["B", "4a", 0.0782, 0.2819, 0.5697], ["B", "4a", 0.0859, 0.039, 0.5673], ["B", "4a", 0.1595, 0.2355, 0.4236], ["B", "4a", 0.1668, 0.0872, 0.4208], ["B", "4a", 0.2401, 0.1623, 0.5585], ["B", "4a", 0.2511, 0.3431, 0.949], ["B", "4a", 0.3282, 0.4172, 0.0864], ["B", "4a", 0.3261, 0.269, 0.0849], ["B", "4a", 0.4037, 0.2201, 0.9398], ["B", "4a", 0.4129, 0.4619, 0.9395], ["B", "4a", 0.4572, 0.3404, 0.8482], ["H", "4a", 0.063, 0.1591, 0.7679], ["H", "4a", 0.0777, 0.343, 0.9071], ["H", "4a", 0.1528, 0.0463, 0.1138], ["H", "4a", 0.1365, 0.3676, 0.6154], ["H", "4a", 0.2035, 0.2188, 0.1443], ["H", "4a", 0.2101, 0.4683, 0.1451], ["H", "4a", 0.2757, 0.2877, 0.3616], ["H", "4a", 0.2879, 0.0383, 0.3618], ["H", "4a", 0.3349, 0.1349, 0.8958], ["H", "4a", 0.35, 0.453, 0.3908], ["H", "4a", 0.4131, 0.1651, 0.6], ["H", "4a", 0.4266, 0.3404, 0.7398]], "relaxed_in": "r²SCAN+rVV10", "starting_structure": "a guess, made by putting other elements into another crystal's structure, and relaxing or resizing it with learned potentials"}, "ground_state": {"method": "r²SCAN+rVV10", "program": "our DFT code", "energy_above_hull_meV_per_atom": 0, "magnetic_order": "none"}, "notes_on_the_results": {"notes": ["The rest of the states lies in shells that aren't named, such as most elements' outer s, or in no orbital, as between the atoms. At the conduction-band bottom it is so large that the named shells are a poor description. Most metals' empty p shells aren't projected on, so their neighbours' counts and shares take in part of that weight."]}, "run_times": {"this_property": ["Our DFT code, r²SCAN+rVV10 single point with density of states (50 atoms, 75 k-points, 500-point k-mesh for the density of states): 2.9 min on 16 vCPUs (Intel Xeon)."]}}